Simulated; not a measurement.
{"reaction": "Ti(CH3)2Cl2 + Al(CH3)3 → Ti(CH3)3Cl + Al(CH3)2Cl", "what": "Exchange of ligands in the gas: Cl on Ti changes places with CH3 on the Al of Al(CH3)3.", "about": "One reaction of two uncharged molecules in the gas. The first is a precursor for atomic layer or chemical vapour deposition, a fragment of one or the product of its earlier exchanges, and the other a co-reactant, etchant, by-product or radical that it may meet. Such reactions run where doses overlap, and are only analogues of those on a surface. The reaction was listed by rule, so the same pair may react faster in another way, and its molecules may never have been made. Each is taken as a monomer, though some, such as BH3 and many of Al's, dimerise. Formulas show which atoms are joined, and no multiple bonds.", "method": {"program": "PySCF 2.15.1, in Gaussian basis sets with density fitting. Elements beyond Kr have scalar-relativistic core potentials, and lighter ones no relativity.", "search": "The learned potential OrbMol-v2 searched each molecule's shapes, conformers and spins. It sought the path from random guesses with the bonds half made, and by drawing the free molecules together, and followed each saddle down on both sides. Isomers of one complex are taken to interconvert freely.", "structures": "The lowest few forms of each molecule and the lowest path's saddles were relaxed in ωB97X-D3(BJ), in def2-TZVP with def2-SVP on C and H. So were that path's intermediates, and the reactants' complex and the deepest one where the potential binds them by over 34 kJ/mol, in one whole spin. That functional also gave the harmonic vibrations (by finite differences), the dipoles, the Mayer bond orders and the Hirshfeld charges, whose free atoms are spherical, spin-restricted Hartree–Fock ones.", "energies": "Single points on those structures in def2-TZVPD, with no counterpoise correction. ωB97M-V is the main method, and each molecule has the spin that is lowest in it. Open shells are unrestricted, and so is a singlet saddle, pair's complex or molecule with a partly filled d shell, where ωB97X-D3(BJ) finds that lower. Those states were tested for stability only in that functional, from which the others start. The d⁰ molecules of Cr, Ru and Os were tested too, unless a doubt says otherwise, but are taken as open shells only where all four functionals prefer that by 8 kJ/mol or more, since exact exchange favours it. Other singlet molecules are restricted and untested. r²SCAN has no exact exchange, and usually puts barriers too low. Spin–orbit coupling is left out, but for the levels of free O, OH and halogen atoms, which are from separate first-order PBE0 runs in our DFT code.", "CCSD(T)": "On restricted Hartree–Fock orbitals with a frozen core, in def2-TZVPP, plus MP2's change on going to def2-QZVPP. It isn't extrapolated to a complete basis. Transition metals' outer s and p shells, and the d shells of Ga to Br and In to I, are correlated in these valence bases with no counterpoise correction, which overbinds their saddles and complexes (by up to 26 kJ/mol, or 39%, in a few tests in MP2).", "thermal_terms": "Ideal gases at 1 bar, of rigid rotors with unscaled harmonic vibrations, each in one conformer. The entropy of modes under about 100 cm⁻¹ is damped by Grimme's formula. All the methods share these terms.", "rates": "Transition-state theory from the free reactants over each saddle, with Eckart's tunnelling. That is in series with their meeting, as hard spheres 5 Å across, and with the products' parting, by detailed balance with such a meeting (or for a single product, with its falling apart at kT/h). They're forward rates, in the limit of high pressure, with any complex in a steady state. An error of 10 kJ/mol changes one eightfold at 300 °C. The shared entropies' error can be tenfold too, and isn't in the spread."}, "known_errors": ["Against measurements on small molecules, ωB97M-V missed three of our five marks. Its reaction enthalpies are off by 7 kJ/mol on average (8%) in 27 cases with no transition metal, which passed, and by 20 (24%) in 14 with one, which missed. Its 16 rates of abstraction are off threefold on average, which passed. Its 12 other rates are off twentyfold, and their changes between like cases by 106%, which missed. The worst are its only two of transition metals: Ti(NMe2)4 with NH3 is ten million times too slow, for no known reason, and Fe(CO)4 with H2, which changes spin, 20,000 times too fast. Its 20 activation energies are off by 7 kJ/mol (42%), which missed. In that order CCSD(T), which lacks that Ti case, is off by 6%, 16%, elevenfold, eightfold and 21%. Four more cases have no calculated rate. Nearly all the rates are of silanes and germanes, and none is of Mo, W, Ru, Rh or Ir, nor of an exchange between centres, a silylation, an addition to an oxo or a transfer of O.", "In 47 random cases with a rate, most of them small, a separate search from other random starts gave one over ten times higher in 1 (2%), by 300,000 times, and over ten times lower in 2.", "DFT refines only the potential's lowest saddle for a stage, unless that fails. "], "molecules": {"Ti(CH3)2Cl2": {"spin": "singlet", "reacting_bonds": ["Ti–Cl 2.19 Å, order 1.10"], "dipole_D": 2.15, "symmetry_number": 2}, "Al(CH3)3": {"spin": "singlet", "reacting_bonds": ["Al–C 1.96 Å, order 1.05"], "dipole_D": 0.01, "symmetry_number": 6}, "Ti(CH3)3Cl": {"spin": "singlet", "reacting_bonds": ["Ti–C 2.04 Å, order 1.13"], "dipole_D": 2.11, "symmetry_number": 3}, "Al(CH3)2Cl": {"spin": "singlet", "reacting_bonds": ["Al–Cl 2.11 Å, order 1.14"], "charges_e": ["Al +0.58"], "dipole_D": 2.18, "symmetry_number": 2}}, "reaction_enthalpy_at_298_K_kJ_mol": {"ωB97M-V": 16.5, "PW6B95-D3(BJ)": 20.6, "PBE0-D3(BJ)": 20.3, "r²SCAN-D4": 21.9, "CCSD(T)": 21.9, "range": "5.4 kJ/mol, 27% of their mean size", "signs": "agree"}, "of_which_zero_point_kJ_mol": -3.2, "reaction_entropy_at_298_K_J_mol_K": 17.8, "ωB97M-V_reaction_free_energy_at_1_bar_kJ_mol": {"100 °C": 10.1, "200 °C": 8.6, "300 °C": 7.1, "400 °C": 5.6}, "paths": [{"whole_spin": "singlet", "tries": 128, "path": "The lowest found. A lower one may exist.", "stages": [{"saddle_between": "the reactants' complex and an intermediate with both the old and the new bonds, by descents in DFT", "imaginary_mode_cm-1": "57i", "enthalpy_over_the_free_reactants_at_298_K_kJ_mol": {"ωB97M-V": -26.6, "PW6B95-D3(BJ)": -31.8, "PBE0-D3(BJ)": -28.9, "r²SCAN-D4": -26.8, "range": "5.2 kJ/mol, 18% of their mean size", "signs": "agree"}, "of_which_zero_point_kJ_mol": 5.6, "entropy_at_298_K_J_mol_K": -178.2, "parting": ["Ti–Cl 2.26 Å, order 0.85", "Al–C 1.98 Å, order 0.98"], "forming": ["Ti–C 3.38 Å, order 0.05", "Al–Cl 2.51 Å, order 0.31"], "charge_on_the_first_reactants_atoms_e": 0.2, "structure_Å": "Ti 0.00 0.00 0.00; C 0.47 -0.61 1.87; H -0.35 -0.37 2.58; H 1.39 -0.08 2.17; H 0.66 -1.69 1.86; C -0.63 -1.57 -1.10; H -1.21 -1.19 -1.96; H 0.22 -2.18 -1.45; H -1.29 -2.18 -0.46; Cl -1.82 1.17 0.24; Cl 1.55 1.32 -0.99; Al 3.16 -0.48 -1.68; C 2.37 -0.94 -3.42; H 1.31 -1.25 -3.38; H 2.44 -0.09 -4.12; H 2.93 -1.78 -3.89; C 2.89 -1.73 -0.17; H 3.16 -1.30 0.81; H 3.63 -2.53 -0.36; H 1.93 -2.27 -0.06; C 4.79 0.59 -1.60; H 5.67 -0.02 -1.88; H 4.77 1.44 -2.30; H 4.99 0.99 -0.59"}, {"no_barrier": "On the potential the free products can fall together into an intermediate with both the old and the new bonds with no barrier. ωB97X-D3(BJ) single points at 23 places on that approach, from +3 to -89 kJ/mol over those molecules in their lowest spins, show none over 4 kJ/mol, though one between two of them wouldn't show, and that functional and basis tend to bind more than ωB97M-V does."}], "lowest_complexes_found": [{"what": "the products' complex", "enthalpy_over_the_free_reactants_at_298_K_kJ_mol": {"ωB97M-V": -60.2, "PW6B95-D3(BJ)": -57.1, "PBE0-D3(BJ)": -55.5, "r²SCAN-D4": -47.6, "range": "12.6 kJ/mol, 23% of their mean size", "signs": "agree"}, "entropy_at_298_K_J_mol_K": -166.9, "parting": ["Ti–Cl 2.53 Å, order 0.51", "Al–C 4.34 Å, order 0.00"], "forming": ["Ti–C 2.03 Å, order 1.18", "Al–Cl 2.26 Å, order 0.65"], "other_bonds_between_the_two": ["Cl–Al 2.29 Å, order 0.60"], "charge_on_the_first_reactants_atoms_e": 0.04}, {"what": "an intermediate with both the old and the new bonds", "enthalpy_over_the_free_reactants_at_298_K_kJ_mol": {"ωB97M-V": -30.7, "PW6B95-D3(BJ)": -41.3, "PBE0-D3(BJ)": -33.7, "r²SCAN-D4": -28.4, "range": "12.9 kJ/mol, 38% of their mean size", "signs": "agree"}, "entropy_at_298_K_J_mol_K": -193.1, "parting": ["Ti–Cl 2.49 Å, order 0.56", "Al–C 2.06 Å, order 0.66"], "forming": ["Ti–C 2.39 Å, order 0.53", "Al–Cl 2.27 Å, order 0.62"], "other_bonds_between_the_two": ["Ti–Al 2.76 Å, order 0.17", "Ti–C 2.95 Å, order 0.13"], "charge_on_the_first_reactants_atoms_e": -0.03}]}], "rates": {"°C": [100, 200, 300, 400], "log10_rate_constant_cm3_per_molecule_and_s": {"ωB97M-V": [-12.1, -12.7, -13.1, -13.3], "PW6B95-D3(BJ)": [-11.7, -12.1, -12.6, -12.9], "PBE0-D3(BJ)": [-11.9, -12.4, -12.9, -13.1], "r²SCAN-D4": [-12.2, -12.7, -13.0, -13.3], "range": [0.5, 0.6, 0.5, 0.4]}, "ωB97M-V_log10_chance_per_collision": [-2.6, -3.2, -3.7, -3.9], "ωB97M-V_limited_at_300_°C_by": "a saddle", "ωB97M-V_tunnelling_factor_at_the_highest_saddle": [1.0, 1.0, 1.0, 1.0]}, "doubts": ["Some of these results are doubtful; see the notes after them."], "notes_on_the_results": {"doubts": ["DFT didn't confirm the potential's lowest saddle for a stage of the singlet path, so the one given is from its next, which was up to 39 kJ/mol higher.", "Its highest saddle lies below the free reactants in electronic energy, where transition-state theory overstates the rate. No barrier was sought on the way into the complex before it."]}, "run_times": ["search over shapes, conformers and spins, with the learned potential OrbMol-v2, 4 runs (10 to 14 atoms): 26 to 33 s each on 4 vCPUs (AMD EPYC).", "ωB97X-D3(BJ) relaxations and vibrations, and single points in four functionals, in PySCF, 2 runs (11 to 14 atoms): 195 to 299 s each on 8 vCPUs (AMD EPYC).", "ωB97X-D3(BJ) relaxations and vibrations, and single points in four functionals, in PySCF, 2 runs (10 to 13 atoms): 141 to 320 s each on 4 vCPUs (AMD EPYC).", "search for a reaction's path, with the learned potential OrbMol-v2, 2 runs (24 atoms): 845 to 851 s each on 16 vCPUs (AMD EPYC).", "ωB97X-D3(BJ) saddle search and vibrations, and single points in four functionals, in PySCF (24 atoms): 8,004 s on 16 vCPUs (AMD EPYC).", "ωB97X-D3(BJ) single points along a path, in PySCF (24 atoms): 542 s on 16 vCPUs (AMD EPYC).", "ωB97X-D3(BJ) relaxation of a complex, its vibrations, and single points in four functionals, in PySCF, 3 runs (24 atoms): 2,081 to 3,191 s each on 16 vCPUs (AMD EPYC).", "CCSD(T) in a triple-zeta basis, and MP2 in that and a quadruple-zeta one, in PySCF, 2 runs (11 to 14 atoms): 910 to 1,855 s each on 16 vCPUs (AMD EPYC).", "CCSD(T) in a triple-zeta basis, and MP2 in that and a quadruple-zeta one, in PySCF, 2 runs (10 to 13 atoms): 167 to 398 s each on 8 vCPUs (AMD EPYC)."]}